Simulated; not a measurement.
{"series": "The 180° wall on (31-40), an IDB* with a kink every 3½ cells, whose step moves those kinks, in bulk AlN that is strained across its polar axis", "what_changes": "the biaxial strain", "about": "These values are gathered from the members' own records, and the series may have further members that aren't given here. A pair of members is compared in the methods that have both. The methods disagree on it if two put it in opposite orders, each by more than any stated margin, and it's otherwise too close to tell if one is within that margin. Signs are counted likewise. A percentage is null where the mean size is within the margin. Agreement between methods doesn't show that they're right.", "quantities": [{"quantity": "the wall's energy, in mJ/m²", "methods_and_checks": ["Plane-wave PAW DFT at 0 K in the DFT code. r²SCAN+rVV10, r²SCAN and PBEsol each have their own structures, and the LDA and HSE06 are single points on the first's, scaled to their own lattices. No directly measured wall energy was found to check these against."], "members": [{"member": "−4%", "r²SCAN+rVV10": 340.1, "r²SCAN": 322.2, "PBEsol": 337.9, "LDA": 355.8, "HSE06": 328.1}, {"member": "−3%", "r²SCAN+rVV10": 327.6, "r²SCAN": 310.6, "PBEsol": 324.7, "LDA": 342.0, "HSE06": 316.0}, {"member": "−2%", "r²SCAN+rVV10": 314.0, "r²SCAN": 298.2, "PBEsol": 310.7, "LDA": 327.2, "HSE06": 303.4}, {"member": "−1%", "r²SCAN+rVV10": 300.0, "r²SCAN": 285.2, "PBEsol": 296.0, "LDA": 311.9, "HSE06": 290.2}, {"member": "0%", "r²SCAN+rVV10": 285.8, "r²SCAN": 272.1, "PBEsol": 281.0, "LDA": 296.1, "HSE06": 276.5}, {"member": "+1%", "r²SCAN+rVV10": 271.6, "r²SCAN": 259.1, "PBEsol": 266.3, "LDA": 280.6, "HSE06": 263.2}, {"member": "+2%", "r²SCAN+rVV10": 257.7, "r²SCAN": 246.4, "PBEsol": 251.8, "LDA": 265.3, "HSE06": 250.0}, {"member": "+3%", "r²SCAN+rVV10": 244.1, "r²SCAN": 233.8, "PBEsol": 237.4, "LDA": 250.1, "HSE06": 237.0}, {"member": "+4%", "r²SCAN+rVV10": 230.7, "r²SCAN": 221.6, "PBEsol": 223.0, "LDA": 234.7, "HSE06": 224.3}, {"member": "+5%", "r²SCAN+rVV10": 217.1, "r²SCAN": 209.4, "PBEsol": 208.1, "LDA": 218.9, "HSE06": 211.4}], "agreement": {"margin": 2.0, "all methods": {"on_each_member's_sign": {"agree": 10, "disagree": 0}, "on_each_pair's_order": {"agree": 45, "disagree": 0}}, "r²SCAN against r²SCAN+rVV10": {"on_each_member's_sign": {"agree": 10, "disagree": 0}, "on_each_pair's_order": {"agree": 45, "disagree": 0}, "mean_difference": -13.0, "mean_absolute_difference_as_percent_of_the_mean_size": 4.7, "mean_absolute_difference_in_changes_between_members_as_percent_of_their_mean_size": 8.2}, "PBEsol against r²SCAN+rVV10": {"on_each_member's_sign": {"agree": 10, "disagree": 0}, "on_each_pair's_order": {"agree": 45, "disagree": 0}, "mean_difference": -5.18, "mean_absolute_difference_as_percent_of_the_mean_size": 1.9, "mean_absolute_difference_in_changes_between_members_as_percent_of_their_mean_size": 5.2}, "LDA against r²SCAN+rVV10": {"on_each_member's_sign": {"agree": 10, "disagree": 0}, "on_each_pair's_order": {"agree": 45, "disagree": 0}, "mean_difference": 9.39, "mean_absolute_difference_as_percent_of_the_mean_size": 3.4, "mean_absolute_difference_in_changes_between_members_as_percent_of_their_mean_size": 10.9}, "HSE06 against r²SCAN+rVV10": {"on_each_member's_sign": {"agree": 10, "disagree": 0}, "on_each_pair's_order": {"agree": 45, "disagree": 0}, "mean_difference": -8.86, "mean_absolute_difference_as_percent_of_the_mean_size": 3.2, "mean_absolute_difference_in_changes_between_members_as_percent_of_their_mean_size": 5.2}}}, {"quantity": "the barrier to one step of the whole wall, in mJ/m²", "methods_and_checks": ["Plane-wave PAW DFT at 0 K in the DFT code. r²SCAN+rVV10, r²SCAN and PBEsol each have their own structures, and the LDA and HSE06 are single points on the first's, scaled to their own lattices. These barriers are for a periodic cell, and none has been checked against a measurement. In AlN eight defects' effects on one changed by 100% of their mean size, on average, in a cell of twice the area."], "members": [{"member": "−4%", "r²SCAN+rVV10": 224.8, "r²SCAN": 223.1, "PBEsol": 209.0, "LDA": 221.0, "HSE06": 221.8}, {"member": "−3%", "r²SCAN+rVV10": 202.0, "r²SCAN": 200.8, "PBEsol": 187.1, "LDA": 197.8, "HSE06": 199.3}, {"member": "−2%", "r²SCAN+rVV10": 181.8, "r²SCAN": 181.0, "PBEsol": 167.6, "LDA": 177.2, "HSE06": 179.4}, {"member": "−1%", "r²SCAN+rVV10": 163.7, "r²SCAN": 163.4, "PBEsol": 150.2, "LDA": 158.6, "HSE06": 161.6}, {"member": "0%", "r²SCAN+rVV10": 147.5, "r²SCAN": 147.5, "PBEsol": 134.5, "LDA": 141.9, "HSE06": 145.5}, {"member": "+1%", "r²SCAN+rVV10": 132.8, "r²SCAN": 133.9, "PBEsol": 120.2, "LDA": 126.6, "HSE06": 131.0}, {"member": "+2%", "r²SCAN+rVV10": 119.2, "r²SCAN": 120.0, "PBEsol": 107.0, "LDA": 112.4, "HSE06": 117.6}, {"member": "+3%", "r²SCAN+rVV10": 106.5, "r²SCAN": 108.1, "PBEsol": 94.5, "LDA": 99.0, "HSE06": 105.1}, {"member": "+4%", "r²SCAN+rVV10": 94.4, "r²SCAN": 95.9, "PBEsol": 82.8, "LDA": 86.1, "HSE06": 93.0}, {"member": "+5%", "r²SCAN+rVV10": 82.2, "r²SCAN": 84.2, "PBEsol": 70.1, "LDA": 72.9, "HSE06": 80.9}], "agreement": {"margin": 2.0, "all methods": {"on_each_member's_sign": {"agree": 10, "disagree": 0}, "on_each_pair's_order": {"agree": 45, "disagree": 0}}, "r²SCAN against r²SCAN+rVV10": {"on_each_member's_sign": {"agree": 10, "disagree": 0}, "on_each_pair's_order": {"agree": 45, "disagree": 0}, "mean_difference": 0.3, "mean_absolute_difference_as_percent_of_the_mean_size": 0.8, "mean_absolute_difference_in_changes_between_members_as_percent_of_their_mean_size": 2.7}, "PBEsol against r²SCAN+rVV10": {"on_each_member's_sign": {"agree": 10, "disagree": 0}, "on_each_pair's_order": {"agree": 45, "disagree": 0}, "mean_difference": -13.2, "mean_absolute_difference_as_percent_of_the_mean_size": 9.1, "mean_absolute_difference_in_changes_between_members_as_percent_of_their_mean_size": 2.8}, "LDA against r²SCAN+rVV10": {"on_each_member's_sign": {"agree": 10, "disagree": 0}, "on_each_pair's_order": {"agree": 45, "disagree": 0}, "mean_difference": -6.14, "mean_absolute_difference_as_percent_of_the_mean_size": 4.2, "mean_absolute_difference_in_changes_between_members_as_percent_of_their_mean_size": 3.8}, "HSE06 against r²SCAN+rVV10": {"on_each_member's_sign": {"agree": 10, "disagree": 0}, "on_each_pair's_order": {"agree": 45, "disagree": 0}, "mean_difference": -1.97, "mean_absolute_difference_as_percent_of_the_mean_size": 1.4, "mean_absolute_difference_in_changes_between_members_as_percent_of_their_mean_size": 1.2}}}]}